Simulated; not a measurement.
{"formula": "NaBa2AlP3", "space_group": "C2/m", "property": "band gap", "method": {"name": "HSE06, without phonons or spin–orbit coupling, but for the values that name the coupling", "program": "dft", "known_error": "In our tests on 27 semiconductors to which it gave under 1 eV, HSE06 missed the measured gap by 0.2 eV on average."}, "notes": ["Coordinates of k are in the reciprocal axes of the conventional cell."], "values": {"band_gap_eV": 0.85, "gap_type": "direct", "valence_top_at": "zone-boundary point k = (1, 0, 0)", "conduction_bottom_at": "zone-boundary point k = (1, 0, 0)", "least_direct_gap_eV": 0.85, "band_gap_with_spin_orbit_eV": 0.85}, "structure": {"cell": {"a": 13.816, "b": 9.311, "c": 12.074, "beta": 107.51}, "sites": [["Na", "4g", 0, 0.2007, 0], ["Na", "4i", 0.1461, 0, 0.2245], ["Ba", "4e", 0.25, 0.25, 0], ["Ba", "4f", 0.25, 0.25, 0.5], ["Ba", "8j", 0.0289, 0.2763, 0.6865], ["Al", "4i", 0.1962, 0, 0.7382], ["Al", "4i", 0.4075, 0, 0.8838], ["P", "4i", 0.085, 0, 0.5191], ["P", "4i", 0.0872, 0, 0.8621], ["P", "4i", 0.4162, 0, 0.0886], ["P", "4i", 0.416, 0, 0.4864], ["P", "8j", 0.1855, 0.302, 0.2267]], "relaxed_in": "r²SCAN+rVV10", "starting_structure": "a guess, made by putting other elements into another crystal's structure, and relaxing or resizing it with learned potentials"}, "ground_state": {"method": "r²SCAN+rVV10", "program": "dft", "energy_above_hull_meV_per_atom": 0, "band_gap_eV": 0.42, "magnetic_order": "none"}, "notes_on_the_results": {"notes": ["Spin–orbit coupling doesn't change the gap in r²SCAN on this structure, and so is taken not to change HSE06's."]}, "run_times": {"this_property": ["HSE06 single point with band energies (28 atoms, 18 k-points, bands at 4 k-points): 54 s on 32 vCPUs (Intel Xeon).", "r²SCAN single point (28 atoms, 16 k-points): 15 s on 4 vCPUs (AMD EPYC).", "r²SCAN single point (28 atoms, 63 k-points): 16 s on 16 vCPUs (Intel Xeon).", "r²SCAN single point with band energies, 2 runs (28 atoms, 30 k-points): 15 s (bands at 12 k-points) and 32 s (bands at 76 k-points) on 16 vCPUs (Intel Xeon).", "r²SCAN+SOC single point with band energies (28 atoms, 24 k-points, with a search for the band edges over many further k-points): 69 s on 16 vCPUs (Intel Xeon).", "Together these used 65 vCPU-minutes.", "Of these, the runs added for a study of the band edges with spin–orbit coupling (methods run: r²SCAN, r²SCAN+SOC) used 36 vCPU-minutes.", "A calculation may also rest on runs that weren't added for it."]}}